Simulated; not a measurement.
{"title": "He dissolved in Ni₃Al, between its sites and at its vacancies", "series": ["He in intermetallic compounds, at vacancies", "He in intermetallic compounds, between the sites", "Light impurities in Ni₃Al, at Al vacancies", "Light impurities in Ni₃Al, at Ni vacancies", "Light impurities in Ni₃Al, between the sites"], "method": "Plane-wave PAW DFT in VASP 6.6.1, in a neutral periodic cell of the ideal crystal, of fixed size, with no spin–orbit coupling. The supercells have no spin, though PBEsol tested the guest's main structures for a moment. The learned potentials PET-MAD-S 1.6 and PET-OMAD-S 1.0 proposed structures and shaped the optimiser's steps, and give none of the values. r²SCAN relaxed them with quicker settings: a coarse 2×2×2 k-mesh, a smearing of 0.2 eV, a cutoff of 400 eV, and softer PAW datasets, some with fewer semicore shells. Those also gave the guest's force constants, by central differences with the host held still. Its final energies are single points at 500 eV, with the recommended or harder datasets, on a 6×6×6 mesh in the coarse mesh's density (Harris's energy), extrapolated from a smearing of 0.1 eV to none. For those each structure was given any symmetry that it had within 0.1 Å, and stretched to those datasets' lattice, which was relaxed at 800 eV. r²SCAN+rVV10, PBEsol and RPBE gave single points at those structures on the coarse mesh, stretched to each one's own lattice (for r²SCAN+rVV10 only to first order, by the pressure), and take r²SCAN's correction for the mesh and its force constants. Each relaxed its own gases and elements.", "search": "Each potential relaxed the guest from starts all over the crystal and within 2.8 Å of each vacancy, and shook the lowest forms. Forms with a neighbour of another element in the vacancy, and the guest at that neighbour's site, were also sought. r²SCAN screened the unlike low ones by single points, and relaxed the likeliest. A lower form can be missed, and the guest meets no other defect or guest. Twenty random cases were searched again, harder and from another seed but with the same potentials. They gave no lower interstitial, and one trap that was 0.04 eV lower. ", "definitions": "A solution energy is that of putting one guest atom in the crystal, in the lowest form found, and is positive where that costs energy. It's static unless it has the zero-point energies, of the guest and the gas alone. At a vacancy the guest may take the empty site or lie beside it, and the removed atom joins its own pure element (face-centred cubic Al; face-centred cubic Ni), so those energies are lower in a crystal that is poor in that element, and the sites are not for one equilibrium. A binding energy is that gained when an interstitial guest meets a vacancy that is already there. A solubility is the guests per host atom in equilibrium with 1 bar of each named gas, for an ideal gas and guests that don't meet. Above about −2 it only says how far the guest's activity must fall for the solution to be dilute, and any compound that the guest forms with the host would cap it. Values at a temperature count the guest's own harmonic vibrations and its equivalent places, but not the host's vibrations, expansion, melting or changes of phase, which can be worth a decade or two. A relaxation volume is the defect's swelling of the crystal at a fixed shape: the rise in the cell's pressure times its volume, over the bulk modulus for an even scaling of the perfect crystal. A free crystal's can differ much where the crystal is anisotropic or its atoms shift under pressure, and a small one even in sign. The strain energy is roughly what the even swelling would release, and hasn't been taken off.", "known_errors": "We found no sound measurement for this sort of guest and host, so these values are unchecked. In tests, a still finer mesh moved solution and binding energies by up to 0.07 eV (6%) in eight cases, harder datasets at 600 eV by up to 0.04 eV (1%) in six, and a self-consistent density moved five solution energies by up to 0.03 eV (1%). Seventeen metals' vacancies were within 3% of a second program's. The fine mesh's own correction can be 0.6 eV (20 to 60%), so the other methods, which borrow it, aren't wholly independent. The cell's size wasn't tested. Relaxation volumes come from the coarse mesh, and were up to 12% off for five interstitials, and probably about 20% for copper's vacancy, though one doubtful test gave 50%.", "doubts": ["With spin, r²SCAN makes this crystal ferromagnetic. These runs leave that out."], "host": {"name": "Ni₃Al", "structure": "Cu₃Au type", "space_group": "Pm-3m (221)", "r²SCAN lattice constants, Å": [3.523, 3.523, 3.523], "r²SCAN bulk modulus, under a uniform stretch with no relaxation, GPa": 203, "supercell": "108 sites, about 11 Å or more from their images", "formation energy, eV per atom": {"r²SCAN": -0.42, "r²SCAN+rVV10": -0.41, "PBEsol": -0.45, "RPBE": -0.42}, "r²SCAN mean Bader charges, e": {"Ni": -0.68, "Al": 2.03}}, "forms": {"as an interstitial": {"solution energy, eV": {"from He gas": {"static": {"r²SCAN": 4.32, "r²SCAN+rVV10": 4.34, "PBEsol": 4.08, "RPBE": 4.32}, "with zero-point energies": {"r²SCAN": 4.38, "r²SCAN+rVV10": 4.4, "PBEsol": 4.14, "RPBE": 4.38}}}, "agreement": "r²SCAN, r²SCAN+rVV10, PBEsol and RPBE put the static solution energy from He gas from 4.08 to 4.34 eV, a spread of 6% of r²SCAN's value.", "log₁₀ of the solubility in this form": {"under He": {"100 °C": {"r²SCAN": -64.8, "r²SCAN+rVV10": -65.0, "PBEsol": -61.5, "RPBE": -64.8}, "400 °C": {"r²SCAN": -38.6, "r²SCAN+rVV10": -38.7, "PBEsol": -36.7, "RPBE": -38.5}, "800 °C": {"r²SCAN": -26.4, "r²SCAN+rVV10": -26.4, "PBEsol": -25.2, "RPBE": -26.4}}}, "r²SCAN's lowest form": {"form": "The guest lies 1.62 Å from the nearest site, which is one of Ni.", "guest's nearest atoms' distances, Å": {"Ni": [1.75, 1.75, 1.75, 2.05, 2.05, 2.05]}, "guest's Bader charge, e": -0.13, "guest's Bader volume, Å³": 3.2, "quanta of the guest's vibrations, meV": [38, 38, 40], "relaxation volume, Å³": 7.4, "strain energy of the fixed cell, eV": 0.03, "atoms around the guest (x y z from it, Å)": "Ni -0.18 -0.18 -1.73; Ni 1.73 -0.18 0.18; Ni -0.18 1.73 0.18; Ni -0.17 -2.04 0.17; Ni -2.04 -0.17 0.17; Ni -0.17 -0.17 2.04; Al 1.63 1.63 -1.63; Al 1.62 -1.95 -1.62; Al -1.95 1.62 -1.62; Al 1.62 1.62 1.95; Al -1.94 -1.94 -1.61; Al 1.61 -1.94 1.94; Al -1.94 1.61 1.94; Al -1.94 -1.94 1.94"}}, "at the Al vacancy": {"lone vacancy's formation energy, eV": {"r²SCAN": 3.87, "r²SCAN+rVV10": 3.95, "PBEsol": 4.01, "RPBE": 3.52}, "solution energy, with the making of the vacancy, eV": {"from He gas": {"static": {"r²SCAN": 5.45, "r²SCAN+rVV10": 5.52, "PBEsol": 5.53, "RPBE": 5.14}, "with zero-point energies": {"r²SCAN": 5.53, "r²SCAN+rVV10": 5.6, "PBEsol": 5.61, "RPBE": 5.21}}}, "binding energy, eV": {"static": {"r²SCAN": 2.74, "r²SCAN+rVV10": 2.77, "PBEsol": 2.56, "RPBE": 2.71}, "with zero-point energies": {"r²SCAN": 2.72, "r²SCAN+rVV10": 2.75, "PBEsol": 2.54, "RPBE": 2.69}}, "agreement": "r²SCAN, r²SCAN+rVV10, PBEsol and RPBE put the static binding energy from 2.56 to 2.77 eV, a spread of 8% of r²SCAN's value.", "log₁₀ of the vacancies per host atom that would trap half of the guests": {"100 °C": {"r²SCAN": -36.9, "r²SCAN+rVV10": -37.3, "PBEsol": -34.5, "RPBE": -36.5}, "400 °C": {"r²SCAN": -20.4, "r²SCAN+rVV10": -20.7, "PBEsol": -19.1, "RPBE": -20.2}, "800 °C": {"r²SCAN": -12.8, "r²SCAN+rVV10": -13.0, "PBEsol": -12.0, "RPBE": -12.7}}, "in r²SCAN": {"form": "The guest is on a site of Al, 0.0 Å from its centre.", "guest's nearest atoms' distances, Å": {"Ni": [2.51, 2.51, 2.51, 2.51, 2.51, 2.51, 2.51, 2.51, 2.51, 2.51, 2.51, 2.51]}, "guest's Bader charge, e": -0.09, "guest's Bader volume, Å³": 5.1, "quanta of the guest's vibrations, meV": [49, 49, 49], "relaxation volume, Å³": -0.7, "strain energy of the fixed cell, eV": 0.0, "atoms around the guest (x y z from it, Å)": "Ni 1.77 1.77 0.00; Ni -1.77 1.77 0.00; Ni 1.77 -1.77 0.00; Ni -1.77 -1.77 0.00; Ni 1.77 0.00 1.77; Ni -1.77 0.00 1.77; Ni 0.00 1.77 1.77; Ni 0.00 -1.77 1.77; Ni 1.77 0.00 -1.77; Ni -1.77 0.00 -1.77; Ni 0.00 1.77 -1.77; Ni 0.00 -1.77 -1.77"}}, "at the Ni vacancy": {"lone vacancy's formation energy, eV": {"r²SCAN": 1.69, "r²SCAN+rVV10": 1.77, "PBEsol": 1.75, "RPBE": 1.5}, "solution energy, with the making of the vacancy, eV": {"from He gas": {"static": {"r²SCAN": 3.75, "r²SCAN+rVV10": 3.81, "PBEsol": 3.66, "RPBE": 3.51}, "with zero-point energies": {"r²SCAN": 3.83, "r²SCAN+rVV10": 3.9, "PBEsol": 3.74, "RPBE": 3.59}}}, "binding energy, eV": {"static": {"r²SCAN": 2.27, "r²SCAN+rVV10": 2.3, "PBEsol": 2.17, "RPBE": 2.31}, "with zero-point energies": {"r²SCAN": 2.24, "r²SCAN+rVV10": 2.27, "PBEsol": 2.14, "RPBE": 2.29}}, "agreement": "r²SCAN, r²SCAN+rVV10, PBEsol and RPBE put the static binding energy from 2.17 to 2.31 eV, a spread of 6% of r²SCAN's value.", "log₁₀ of the vacancies per host atom that would trap half of the guests": {"100 °C": {"r²SCAN": -30.4, "r²SCAN+rVV10": -30.8, "PBEsol": -29.0, "RPBE": -31.0}, "400 °C": {"r²SCAN": -16.8, "r²SCAN+rVV10": -17.0, "PBEsol": -16.0, "RPBE": -17.2}, "800 °C": {"r²SCAN": -10.5, "r²SCAN+rVV10": -10.6, "PBEsol": -10.0, "RPBE": -10.7}}, "in r²SCAN": {"form": "The guest is on a site of Ni, 0.0 Å from its centre.", "guest's nearest atoms' distances, Å": {"Al": [2.5, 2.5, 2.5, 2.5], "Ni": [2.53, 2.53, 2.53, 2.53, 2.53, 2.53, 2.53, 2.53]}, "guest's Bader charge, e": -0.12, "guest's Bader volume, Å³": 5.0, "quanta of the guest's vibrations, meV": [51, 56, 56], "relaxation volume, Å³": 2.0, "strain energy of the fixed cell, eV": 0.0, "atoms around the guest (x y z from it, Å)": "Al -1.77 -1.77 0.00; Al 1.77 -1.77 0.00; Al -1.77 1.77 0.00; Al 1.77 1.77 0.00; Ni 0.00 -1.78 1.80; Ni -1.78 0.00 1.80; Ni 1.78 0.00 1.80; Ni 0.00 1.78 1.80; Ni 0.00 -1.78 -1.80; Ni -1.78 0.00 -1.80; Ni 1.78 0.00 -1.80; Ni 0.00 1.78 -1.80; Ni 3.48 0.00 0.00; Ni -3.48 0.00 0.00; Ni 0.00 3.48 0.00; Ni 0.00 -3.48 0.00"}}}, "run_times": ["a perfect crystal, relaxed in r²SCAN in VASP, 4 runs (1 to 4 atoms): 50 to 210 s each on 32 vCPUs (AMD EPYC, Intel Xeon).", "a perfect crystal, relaxed in PBEsol in VASP, 3 runs (1 to 4 atoms): 27 to 46 s each on 32 vCPUs (AMD EPYC, Intel Xeon).", "a perfect crystal, relaxed in RPBE in VASP, 3 runs (1 to 4 atoms): 27 to 111 s each on 32 vCPUs (AMD EPYC, Intel Xeon).", "a perfect crystal, relaxed in r²SCAN+rVV10 in VASP, 3 runs (1 to 4 atoms): 52 to 128 s each on 32 vCPUs (AMD EPYC, Intel Xeon).", "a reference gas, relaxed in r²SCAN in VASP, with its vibrations (1 atoms): 48 s on 16 vCPUs (AMD EPYC).", "a reference gas, relaxed in PBEsol in VASP, with its vibrations (1 atoms): 33 s on 16 vCPUs (AMD EPYC).", "a reference gas, relaxed in RPBE in VASP, with its vibrations (1 atoms): 43 s on 16 vCPUs (AMD EPYC).", "a reference gas, relaxed in r²SCAN+rVV10 in VASP, with its vibrations (1 atoms): 65 s on 16 vCPUs (AMD EPYC).", "single points in r²SCAN and r²SCAN+rVV10 in VASP, with Bader charges by critic2, and r²SCAN's levels on the fine mesh, 7 runs (107 to 109 atoms): 1,655 to 5,923 s each on 32 vCPUs (AMD EPYC, Intel Xeon).", "a PBEsol single point in VASP, on the coarse mesh, 7 runs (107 to 109 atoms): 459 to 769 s each on 16 vCPUs (AMD EPYC, Intel Xeon).", "a RPBE single point in VASP, on the coarse mesh, 7 runs (107 to 109 atoms): 549 to 884 s each on 16 vCPUs (AMD EPYC, Intel Xeon).", "a search for forms and paths with the learned potential PET-MAD-S 1.6, which only proposes structures (109 atoms): 1,124 s on 8 vCPUs (AMD EPYC).", "a search for forms and paths with the learned potential PET-OMAD-S 1.0, which only proposes structures (109 atoms): 1,032 s on 8 vCPUs (AMD EPYC).", "the choice of the next runs, with any further paths from the learned potential PET-MAD-S 1.6, 6 runs: 2 to 3 s each on 4 vCPUs (AMD EPYC, Intel Xeon).", "a r²SCAN single point in VASP, to screen a proposed structure, 14 runs (107 to 109 atoms): 744 to 2,386 s each on 16 vCPUs (AMD EPYC, Intel Xeon).", "a r²SCAN relaxation in VASP, with the guest's force constants, 5 runs (108 to 109 atoms): 1,165 to 3,390 s each on 32 vCPUs (AMD EPYC).", "a r²SCAN search for a saddle in VASP, with the guest's force constants and a descent to its ends, 3 runs (109 atoms): 1,855 to 7,277 s each on 32 vCPUs (AMD EPYC, Intel Xeon).", "PBEsol single points in VASP, with and without spin, 4 runs (108 to 109 atoms): 1,500 to 3,266 s each on 16 vCPUs (AMD EPYC, Intel Xeon).", "a search for single sites' forms with the learned potential PET-MAD-S 1.6, which only proposes structures, 2 runs (107 atoms): 252 to 267 s each on 4 vCPUs (AMD EPYC).", "a search for single sites' forms with the learned potential PET-OMat-S 1.0, which only proposes structures, 2 runs (107 atoms): 87 to 129 s each on 4 vCPUs (AMD EPYC).", "a r²SCAN relaxation in VASP, 3 runs (107 atoms): 808 to 8,146 s each on 32 vCPUs (AMD EPYC, Intel Xeon).", "a search for the guest's forms at a vacancy with the learned potential PET-MAD-S 1.6, which only proposes structures, 4 runs (108 atoms): 164 to 223 s each on 8 vCPUs (AMD EPYC, Intel Xeon).", "a search for the guest's forms at a vacancy with the learned potential PET-OMAD-S 1.0, which only proposes structures, 2 runs (108 atoms): 76 to 82 s each on 8 vCPUs (AMD EPYC, Intel Xeon)."]}